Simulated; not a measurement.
{"material": "Fm-3m LaH₂(111) on P6₃/mmc TlInS₂(0001)", "family": "metals on semiconductors and insulators", "design": {"substrate": "TlInS2", "film": "LaH2", "fit": 1}, "method": "One abrupt interface between two stoichiometric slabs in vacuum, at 0 K, with the film strained to the substrate. Indices are on the axes of each space group's standard setting. Each crystal was relaxed beforehand in r²SCAN+rVV10 in VASP. The learned potential PET-MAD ranked its faces and endings, and with D3 chose the arrangement, and but for magnetic metals and some other magnets set the film's thinning and inner displacements and each slab's far face, which DFT holds as they are. r²SCAN+rVV10 in our DFT code (PAW, 480 eV, dipole correction) relaxed up to 6 Å on each side of the interface, and the same atoms of each slab alone, for up to three pairs of endings. The values are those of the pair with the highest work of separation less the cost of its two cuts, which is the potential's less what the bare slabs gain in DFT. Band edges are those of the unstrained bulk crystals in HSE06, plus any spin–orbit shift from r²SCAN in VASP, lined up by the atoms' potentials in each slab's middle, and followed to the interface along any field there.", "check_against_measurements": {"summary": "The barriers were compared with published measurements on 249 pairs, whatever face was measured and with a pair's two barriers related by its measured gap, and were 0.45 eV off for electrons and 0.53 for holes (root mean square), with the largest misses on wide gaps. Their differences between two substrates under one metal beat predicting none, though for electrons only narrowly without the gaps of over 5 eV, but those between two metals on one substrate didn't: they were 0.44 eV off against 0.38, though 70% of those measured at 0.2 eV or more had the right sign. The works were compared with those of 62 pairs, mostly from liquid drops on ceramics or glass and then raised by 28% (the median by which the solid metals' calculated surface energies exceed their liquids' measured surface tensions), and were 0.76 J/m² too high on average, most of all on nitrides, SiC and diamond, and their differences were worse than predicting none (1.04 against 0.54 J/m²). The dipole is unchecked. Where two metals' barriers were calculated to differ by 0.65 eV or more, the measured difference was typically a third of that, so a ranking of metals is the calculation's, and may not hold in real contacts. The 25 electron barriers that were calculated at 0.6 eV or less, with 1.5 eV or more for holes, were 0.5 eV too low on average. About a fifth of the library was added after this comparison: most of its magnets, ordered alloys and semimetals, every crystal of over 24 atoms, and those with Pr, Nd or a noble gas. Eleven electron barriers with those metals, seven of them Cr's, were then 0.77 eV off, or 0.43 without Cr on BN, which was 2.2 eV too low. Three more were stopped unfinished.", "properties": {"electron barrier": {"bar": "missed, with an error in a change of substrate of 0.63 eV, against a bar of 0.40 and 1.31 for predicting no change", "least_change_taken_as_resolved": "0.65 eV"}, "hole barrier": {"bar": "missed, with an error in a change of substrate of 0.80 eV, against a bar of 0.40 and 1.71 for predicting no change", "least_change_taken_as_resolved": "0.8 eV"}}, "failed": {"a barrier's change between two metals on one substrate": "an error of 0.44 eV, against a bar of 0.40 and 0.38 for predicting no change", "work of separation": "an error in a change of 1.04 J/m², against a bar of 0.45 and 0.54 for predicting no change"}}, "known_limit": "Against measurements of liquid metals on crystals with a gap, this method's works of separation did worse than predicting no change. They are those of ideal, clean faces, and can be many times the measured ones, above all on diamond, SiC and nitrides.", "warnings": ["Spin–orbit coupling may close or invert TlInS₂'s gap, which these edges don't allow for, so they may be out by a few tenths of an eV.", "Nothing tests how far the two crystals would react in time, or whether this interface could be grown. Other faces, endings or oxygen contents can give very different values."], "caution": "Some of these results are doubtful; see the notes after them.", "substrate": {"formula": "TlInS2", "space_group": "P6_3/mmc", "lattice_lengths_A": [3.842, 3.842, 14.867], "face": "(0001)", "cells_in_the_ending": 2, "outer_planes_before_relaxing": "Tl, S₂ at 2.3 Å", "on_the_relaxed_bare_face": "each element's outermost atom lies at a depth of 0.0 Å for Tl, 1.9 Å for S and 3.3 Å for In", "hse06_gap_eV": 0.78, "r2scan_rvv10_gap_without_spin_orbit_coupling_eV": 0.55, "spin_orbit_coupling_included": true, "bare_ionisation_energy_eV": 4.33, "bare_electron_affinity_eV": 3.55}, "film": {"formula": "LaH2", "space_group": "Fm-3m", "lattice_lengths_A": [5.651, 5.651, 5.651], "face": "(111)", "cells_in_the_ending": 1, "outer_planes_before_relaxing": "H, La at 0.8 Å, H at 1.6 Å", "on_the_relaxed_bare_face": "each element's outermost atom lies at a depth of 0.0 Å for H and 1.0 Å for La", "note": "The lattice lengths are the unstrained crystal's, and the bare levels the strained film's.", "bare_work_function_eV": 2.79}, "fit": "2 cells of LaH₂(111) on 2 of TlInS₂(0001), with [10-1] along [2-1-10], in 25.6 Å² and 48 atoms; the film is strained by −3.8% and −3.8% in the plane and +1.8% along its normal", "values": {"electron_barrier_eV": -0.36, "hole_barrier_eV": 1.15, "work_of_separation_J_per_m2": 0.52, "shortest_distance_across_A": 2.84, "interface_dipole_eV": -0.4}, "standard_errors": {"electron_barrier_eV": 0.36, "hole_barrier_eV": 0.36, "interface_dipole_eV": 0.36}, "definitions": {"electron_barrier_eV": "The substrate's conduction edge less the Fermi level.", "hole_barrier_eV": "The Fermi level less the substrate's valence edge.", "work_of_separation_J_per_m2": "The energy to part the interface into two relaxed slabs, with the film still strained.", "shortest_distance_across_A": "The shortest distance between an atom of the substrate and one of the film.", "interface_dipole_eV": "How far joining raises the film's levels against the substrate's, from where a common vacuum level puts them.", "standard_errors": "Rough allowances for tied endings, a field in a slab, charge in r²SCAN's bands or a semimetal's gap on the k-mesh. They aren't statistical, and leave out the method's own error."}, "search": ["the learned potential PET-MAD, with D3's dispersion, relaxed 32 placings, and has a work of separation of 0.67 J/m² for this one", "TlInS₂(0001) is made neutral by a partly filled outer plane, and ends, before relaxing and in 2 cells of its face, in Tl, S₂ at 2.3 Å", "LaH₂ ends, before relaxing and in one cell of its face, in H, La at 0.8 Å, H at 1.6 Å"], "other_endings": [], "bonding": "shortest distance across 2.84 Å (H–Tl, the film's atom first); contacts within 1.17 times their covalent radii and 0.7 Å of both atoms' shortest: La–Tl 11.7 per nm² at 3.42 Å", "structure": {"cell_A": [[-1.921, 3.327, 0.0], [-5.763, -3.327, 0.0], [0.0, 0.0, 48.0]], "symbols": "Tl S S In In S S Tl Tl S S In In S S Tl Tl S S In In S S Tl H La H H La H H La H H La H H La H H La H H La H H La H", "substrate_atoms": 24, "positions_from_the_learned_potential_A": [[-3.81, -2.2, 6.57], [-1.94, -1.12, 8.54], [-5.75, -1.1, 8.5], [-0.02, -0.01, 9.96], [-3.82, 0.01, 9.96], [-1.91, 1.12, 11.41], [-3.86, -2.23, 11.4], [-3.84, 2.22, 13.68], [-5.76, -1.11, 13.68], [-1.92, 1.11, 15.95], [-3.84, -2.22, 15.95], [0.0, 0.0, 17.4], [-3.84, -0.0, 17.4], [-3.84, 2.22, 18.84], [-5.76, -1.11, 18.84], [-1.92, 1.11, 21.11], [-3.84, -2.22, 21.11], [-3.83, 2.22, 23.53], [-5.78, -1.12, 23.6], [-0.03, -0.02, 25.0], [-3.82, 0.01, 24.85], [-1.95, 1.09, 26.5], [-3.8, -2.2, 26.46], [-5.76, -1.11, 28.04], [-3.89, 2.18, 41.43], [-5.81, 1.07, 40.45], [-3.89, -0.04, 39.62], [-5.81, 1.07, 38.11], [-3.89, -0.04, 37.19], [-3.89, 2.18, 36.29], [-3.89, -0.04, 34.75], [-3.88, 2.18, 33.85], [-5.81, 1.07, 32.96], [-3.88, 2.19, 31.42], [-5.81, 1.07, 30.61], [-3.88, -0.03, 29.83], [-5.81, -1.15, 41.43], [-1.96, 1.07, 40.45], [-1.97, 3.29, 39.62], [-1.97, 1.07, 38.11], [-1.97, 3.29, 37.19], [-5.81, -1.15, 36.29], [-1.97, 3.29, 34.75], [-5.81, -1.15, 33.87], [-1.96, 1.08, 32.9], [-5.83, -1.16, 31.47], [-1.97, 1.07, 30.51], [-1.98, 3.29, 29.84]], "relaxed_positions_A": [[-3.81, -2.2, 6.57], [-1.94, -1.12, 8.54], [-5.75, -1.1, 8.5], [-0.02, -0.01, 9.96], [-3.82, 0.01, 9.96], [-1.91, 1.12, 11.41], [-3.86, -2.23, 11.4], [-3.84, 2.22, 13.68], [-5.76, -1.11, 13.68], [-1.92, 1.11, 15.95], [-3.84, -2.22, 15.95], [0.0, 0.0, 17.4], [-3.84, 0.0, 17.4], [-3.84, 2.22, 18.84], [-5.76, -1.11, 18.84], [-1.92, 1.11, 21.11], [-3.84, -2.22, 21.11], [-3.84, 2.22, 23.42], [-5.78, -1.12, 23.49], [-0.04, -0.02, 24.91], [-3.83, 0.01, 24.8], [-1.95, 1.09, 26.37], [-3.83, -2.22, 26.37], [-5.78, -1.12, 28.01], [-3.88, 2.19, 41.47], [-5.8, 1.08, 40.48], [-3.88, -0.03, 39.65], [-5.8, 1.08, 38.14], [-3.88, -0.03, 37.22], [-3.88, 2.19, 36.32], [-3.88, -0.03, 34.78], [-3.88, 2.19, 33.88], [-5.8, 1.08, 32.97], [-3.88, 2.19, 31.46], [-5.81, 1.08, 30.62], [-3.87, -0.02, 29.8], [-5.8, -1.14, 41.47], [-1.96, 1.08, 40.48], [-1.96, 3.3, 39.65], [-1.96, 1.08, 38.14], [-1.96, 3.3, 37.22], [-5.8, -1.14, 36.32], [-1.96, 3.3, 34.78], [-5.8, -1.14, 33.89], [-1.95, 1.08, 32.95], [-5.81, -1.14, 31.48], [-1.96, 1.08, 30.59], [-1.97, 3.29, 29.9]], "largest_force_eV_per_A": 0.037}, "notes_on_the_results": {"warnings": ["TlInS₂'s bare levels, and so the dipole, are those of its partly filled plane, and may be far from a real surface's. So may the line-up, where the crystals hardly bond.", "The Fermi level has reached r²SCAN's own conduction band, whose carriers hold it back, so the barriers are less sure. The edges are read just behind the relaxed atoms.", "A negative barrier's size isn't reliable, since the edges were corrected after the charge had settled, and the k-mesh misses the band's extremum. It means that there is little or no barrier, and that the other is about the gap."]}, "run_times": ["structure search with the learned potential PET-MAD and D3 (48 atoms): 97 s on 16 vCPUs (Intel Xeon).", "r²SCAN+rVV10 potentials and edges of a bulk crystal in our DFT code (8 atoms): 5 s on 16 vCPUs (AMD EPYC).", "HSE06 band edges of a bulk crystal in our DFT code (8 atoms): 12 s on 16 vCPUs (AMD EPYC).", "r²SCAN+rVV10 relaxation of a slab in our DFT code, 3 runs (24 to 48 atoms): 20 to 127 s each on 16 vCPUs (AMD EPYC, Intel Xeon).", "r²SCAN+rVV10 single point of a slab in our DFT code, 3 runs (24 to 48 atoms): 11 to 99 s each on 16 vCPUs (AMD EPYC, Intel Xeon)."]}